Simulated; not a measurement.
{"material": "I4/mmm Sr₄P₂O(110) on P6₃mc CdS(10-10)", "family": "junctions of semiconductors and insulators", "design": {"substrate": "CdS", "film": "Sr4P2O", "fit": 1}, "method": "One abrupt interface between two stoichiometric slabs in vacuum, at 0 K, with the film strained to the substrate. Indices are on the axes of each space group's standard setting. Each crystal was relaxed beforehand in r²SCAN+rVV10 in VASP. The learned potential PET-MAD ranked its faces and endings, and with D3 chose the arrangement, and but for magnetic metals and some other magnets set the film's thinning and inner displacements and each slab's far face, which DFT holds as they are. r²SCAN+rVV10 in our DFT code (PAW, 480 eV, dipole correction) relaxed up to 6 Å on each side of the interface, and the same atoms of each slab alone, for up to three pairs of endings. The values are those of the pair with the highest work of separation less the cost of its two cuts, which is the potential's less what the bare slabs gain in DFT. Band edges are those of the unstrained bulk crystals in HSE06, plus any spin–orbit shift from r²SCAN in VASP, lined up by the atoms' potentials in each slab's middle, and followed to the interface along any field there.", "check_against_measurements": {"summary": "The valence offsets were compared with published measurements on 103 pairs, whatever face was measured, and the conduction offsets on 40, many of them derived from measured gaps. They were 0.91 and 0.93 eV off (root mean square). Half of the valence offsets were within 0.38 eV, but 19 missed by over 1 eV, and the worst by 3.9 eV. Sorted afterwards, those with a face that is said to be made neutral by a partly filled plane, or with a warning of a field, did no better than predicting no change, and those with a gap of over 6 eV were about 1.2 eV off. The work and the dipole are unchecked. About a fifth of the library was added after this comparison: most of its magnets, ordered alloys and semimetals, every crystal of over 24 atoms, and those with Pr, Nd or a noble gas.", "properties": {"valence offset": {"bar": "missed, with a mean error in a change of 0.92 eV, against a bar of 0.35 and 1.76 for predicting no change", "least_change_taken_as_resolved": "0.95 eV"}, "conduction offset": {"bar": "missed, with a mean error in a change of 0.70 eV, against a bar of 0.35 and 1.42 for predicting no change", "least_change_taken_as_resolved": "0.95 eV"}}}, "known_limit": "An outer plane is only partly filled on Sr₄P₂O(110) (which keeps Sr of a plane of Sr₂). Such a face's bare levels may be far from a real surface's, and so may the line-up where the crystals hardly bond. The comparison with measurements didn't count these among its partly filled polar planes. Our DFT code often warns that a k-mesh, which is shifted off Γ, lacks the crystal's symmetry. For 107 bulk crystals with that warning, the HSE06 gaps were within 0.1 eV of VASP's. Its effect on the slabs is untested.", "warnings": ["Nothing tests whether the two crystals would react, or whether this interface could be grown. Other faces, endings or oxygen contents can give very different values."], "caution": "Some of these results are doubtful; see the notes after them.", "substrate": {"formula": "CdS", "space_group": "P6_3mc", "lattice_lengths_A": [4.149, 4.149, 6.761], "face": "(10-10)", "cells_in_the_ending": 1, "outer_planes_before_relaxing": "CdS, CdS at 1.2 Å", "hse06_gap_eV": 2.19, "r2scan_rvv10_gap_without_spin_orbit_coupling_eV": 1.59, "spin_orbit_coupling_included": true, "bare_ionisation_energy_eV": 6.74, "bare_electron_affinity_eV": 4.55}, "film": {"formula": "Sr4P2O", "space_group": "I4/mmm", "lattice_lengths_A": [4.796, 4.796, 15.947], "face": "(110)", "cells_in_the_ending": 1, "outer_planes_before_relaxing": "Sr, Sr₂P₂O at 1.7 Å", "note": "The lattice lengths are the unstrained crystal's, and the bare levels the strained film's.", "hse06_gap_eV": 1.91, "r2scan_rvv10_gap_without_spin_orbit_coupling_eV": 1.52, "spin_orbit_coupling_included": true, "bare_ionisation_energy_eV": 2.67, "bare_electron_affinity_eV": 0.76}, "fit": "2 cells of Sr₄P₂O(110) on 4 of CdS(10-10), with [1-10] along [0001], in 112.2 Å² and 194 atoms; the film is strained by +4.1% and −0.3% in the plane and −0.8% along its normal", "values": {"valence_offset_eV": 1.85, "conduction_offset_eV": 1.56, "work_of_separation_J_per_m2": 0.82, "shortest_distance_across_A": 2.55, "interface_dipole_eV": -2.22, "alignment": "staggered (type II), with the lower conduction edge in CdS and the higher valence edge in Sr₄P₂O"}, "standard_errors": {"valence_offset_eV": 0.2, "conduction_offset_eV": 0.2, "interface_dipole_eV": 0.2}, "definitions": {"valence_offset_eV": "The film's valence edge less the substrate's.", "conduction_offset_eV": "The film's conduction edge less the substrate's.", "work_of_separation_J_per_m2": "The energy to part the interface into two relaxed slabs, with the film still strained.", "shortest_distance_across_A": "The shortest distance between an atom of the substrate and one of the film.", "interface_dipole_eV": "How far joining raises the film's levels against the substrate's, from where a common vacuum level puts them.", "standard_errors": "Rough allowances for tied endings, a field in a slab, charge in r²SCAN's bands or a semimetal's gap on the k-mesh. They aren't statistical, and leave out the method's own error."}, "search": ["the learned potential PET-MAD, with D3's dispersion, relaxed 32 placings, and has a work of separation of 0.92 J/m² for this one", "CdS ends, before relaxing and in one cell of its face, in CdS, CdS at 1.2 Å", "Sr₄P₂O ends, before relaxing and in one cell of its face, in Sr, Sr₂P₂O at 1.7 Å"], "other_endings": [], "bonding": "shortest distance across 2.55 Å (P–Cd, the film's atom first); contacts within 1.17 times their covalent radii and 0.7 Å of both atoms' shortest: P–Cd 1.8 per nm² at 2.55–2.56 Å, Sr–S 6.2 per nm² at 2.97–3.23 Å, Sr–Cd 2.7 per nm² at 3.17–3.70 Å", "structure": {"cell_A": [[0.0, 6.761, 0.0], [-16.597, 0.0, 0.0], [0.0, 0.0, 57.6]], "symbols": "Cd S Cd S Cd S Cd S Cd S Cd S Cd S Cd S Cd S Cd S Cd S Cd S Cd S Cd S Cd S Cd S Cd S Cd S Cd S Cd S Cd S Cd S Cd S Cd S Cd S Cd S Cd S Cd S Cd S Cd S Cd S Cd S Cd S Cd S Cd S Cd S Cd S Cd S Cd S Cd S Cd S Cd S Cd S Cd S Cd S Cd S Cd S Cd S Sr Sr Sr P P O Sr Sr Sr Sr P P O Sr Sr Sr Sr P P O Sr Sr Sr Sr P P O Sr Sr Sr Sr P P O Sr Sr Sr Sr P P O Sr Sr Sr Sr P P O Sr Sr Sr Sr P P O Sr Sr Sr Sr P P O Sr Sr Sr Sr P P O Sr Sr Sr Sr P P O Sr Sr Sr Sr P P O Sr Sr Sr Sr P P O Sr Sr Sr Sr P P O Sr", "substrate_atoms": 96, "positions_from_the_learned_potential_A": [[-10.37, 6.3, 7.6], [-10.37, 4.02, 6.85], [-12.45, 3.36, 8.09], [-12.45, 0.77, 8.24], [-8.3, 6.71, 10.66], [-8.3, 4.18, 10.56], [-10.37, 3.38, 11.78], [-10.37, 0.84, 11.78], [-10.37, 0.0, 14.18], [-10.37, 4.22, 14.18], [-12.45, 3.38, 15.38], [-12.45, 0.84, 15.38], [-8.3, 0.0, 17.77], [-8.3, 4.22, 17.77], [-10.37, 3.38, 18.97], [-10.37, 0.84, 18.97], [-10.37, 0.0, 21.37], [-10.37, 4.22, 21.37], [-12.45, 3.52, 22.72], [-12.44, 0.94, 22.51], [-8.42, 6.64, 24.98], [-8.5, 4.08, 24.99], [-10.28, 3.26, 26.75], [-10.41, 0.69, 26.36], [-6.22, 6.3, 7.6], [-6.22, 4.02, 6.85], [-8.3, 3.36, 8.09], [-8.3, 0.77, 8.24], [-4.15, 6.71, 10.66], [-4.15, 4.18, 10.56], [-6.22, 3.38, 11.78], [-6.22, 0.84, 11.78], [-6.22, 0.0, 14.18], [-6.22, 4.22, 14.18], [-8.3, 3.38, 15.38], [-8.3, 0.84, 15.38], [-4.15, 0.0, 17.77], [-4.15, 4.22, 17.77], [-6.22, 3.38, 18.97], [-6.22, 0.84, 18.97], [-6.22, 0.0, 21.37], [-6.22, 4.22, 21.37], [-8.35, 3.34, 22.49], [-8.3, 0.8, 22.61], [-4.15, 6.53, 24.71], [-4.14, 4.0, 24.99], [-6.38, 2.88, 25.13], [-6.19, 0.6, 25.96], [-2.07, 6.3, 7.6], [-2.07, 4.02, 6.85], [-4.15, 3.36, 8.09], [-4.15, 0.77, 8.24], [-16.6, 6.71, 10.66], [-16.6, 4.18, 10.56], [-2.07, 3.38, 11.78], [-2.07, 0.84, 11.78], [-2.07, 0.0, 14.18], [-2.07, 4.22, 14.18], [-4.15, 3.38, 15.38], [-4.15, 0.84, 15.38], [-0.0, 0.0, 17.77], [-0.0, 4.22, 17.77], [-2.07, 3.38, 18.97], [-2.07, 0.84, 18.97], [-2.07, 0.0, 21.37], [-2.07, 4.22, 21.37], [-4.15, 3.36, 22.43], [-4.15, 0.84, 22.46], [-16.49, 6.62, 24.95], [-16.39, 4.07, 24.98], [-1.9, 2.87, 25.14], [-2.11, 0.58, 25.96], [-14.52, 6.3, 7.6], [-14.52, 4.02, 6.85], [-16.6, 3.36, 8.09], [-16.6, 0.77, 8.24], [-12.45, 6.71, 10.66], [-12.45, 4.18, 10.56], [-14.52, 3.38, 11.78], [-14.52, 0.84, 11.78], [-14.52, 0.0, 14.18], [-14.52, 4.22, 14.18], [-16.6, 3.38, 15.38], [-16.6, 0.84, 15.38], [-12.45, 0.0, 17.77], [-12.45, 4.22, 17.77], [-14.52, 3.38, 18.97], [-14.52, 0.84, 18.97], [-14.52, 0.0, 21.37], [-14.52, 4.22, 21.37], [-16.55, 3.34, 22.48], [-0.0, 0.8, 22.59], [-12.44, 0.08, 24.79], [-12.43, 4.17, 25.22], [-14.6, 3.22, 26.73], [-14.5, 0.68, 26.25], [-12.53, 5.17, 50.75], [-9.41, 0.49, 49.04], [-6.96, 3.93, 49.08], [-6.47, 0.62, 49.11], [-10.13, 4.1, 49.17], [-12.77, 0.32, 49.46], [-12.42, 2.33, 48.05], [-12.44, 5.72, 47.51], [-9.56, 3.82, 45.98], [-6.96, 0.43, 45.93], [-6.4, 3.89, 45.93], [-10.15, 0.52, 45.99], [-12.43, 3.82, 46.05], [-12.41, 5.53, 44.36], [-12.41, 2.15, 44.36], [-9.5, 0.46, 42.68], [-7.02, 3.83, 42.67], [-6.38, 0.49, 42.67], [-10.15, 3.8, 42.67], [-12.41, 0.46, 42.68], [-12.41, 2.15, 40.99], [-12.41, 5.53, 40.99], [-9.5, 3.84, 39.31], [-7.02, 0.45, 39.31], [-6.38, 3.87, 39.31], [-10.15, 0.42, 39.31], [-12.41, 3.84, 39.31], [-12.41, 5.53, 37.63], [-12.41, 2.15, 37.63], [-9.5, 0.46, 35.95], [-7.02, 3.83, 35.94], [-6.38, 0.49, 35.94], [-10.15, 3.8, 35.94], [-12.41, 0.46, 35.94], [-12.41, 2.15, 34.26], [-12.41, 5.53, 34.26], [-9.47, 3.79, 32.59], [-6.95, 0.44, 32.67], [-6.43, 3.9, 32.72], [-10.17, 0.51, 32.6], [-12.59, 3.85, 32.52], [-12.49, 5.82, 31.11], [-12.42, 2.47, 30.46], [-9.32, 0.54, 29.3], [-6.79, 3.94, 29.47], [-6.44, 0.69, 29.69], [-10.05, 4.07, 29.22], [-12.86, 0.5, 29.36], [-12.48, 5.69, 27.73], [-4.23, 1.79, 50.75], [-1.11, 3.87, 49.04], [-15.26, 0.55, 49.08], [-14.77, 4.0, 49.11], [-1.83, 0.72, 49.17], [-4.47, 3.7, 49.46], [-4.12, 5.71, 48.05], [-4.14, 2.34, 47.51], [-1.26, 0.44, 45.98], [-15.26, 3.81, 45.93], [-14.7, 0.51, 45.93], [-1.85, 3.9, 45.99], [-4.13, 0.44, 46.05], [-4.11, 2.15, 44.36], [-4.11, 5.53, 44.36], [-1.21, 3.84, 42.68], [-15.32, 0.45, 42.67], [-14.67, 3.87, 42.67], [-1.86, 0.42, 42.67], [-4.12, 3.84, 42.68], [-4.11, 5.53, 40.99], [-4.11, 2.15, 40.99], [-1.21, 0.46, 39.31], [-15.32, 3.83, 39.31], [-14.67, 0.49, 39.31], [-1.86, 3.8, 39.31], [-4.12, 0.46, 39.31], [-4.11, 2.15, 37.63], [-4.11, 5.53, 37.63], [-1.21, 3.84, 35.95], [-15.32, 0.45, 35.94], [-14.67, 3.87, 35.94], [-1.86, 0.42, 35.94], [-4.12, 3.84, 35.94], [-4.11, 5.53, 34.26], [-4.11, 2.15, 34.26], [-1.17, 0.42, 32.67], [-15.26, 3.79, 32.67], [-14.7, 0.48, 32.76], [-1.82, 3.91, 32.71], [-4.26, 0.45, 32.64], [-4.09, 2.32, 31.13], [-4.11, 5.76, 30.65], [-1.34, 3.93, 29.52], [-15.34, 0.6, 29.27], [-14.82, 4.0, 29.19], [-1.8, 0.71, 29.72], [-4.22, 3.74, 29.24], [-4.13, 1.71, 27.85]], "relaxed_positions_A": [[-10.37, 6.3, 7.6], [-10.37, 4.02, 6.85], [-12.45, 3.36, 8.09], [-12.45, 0.77, 8.24], [-8.3, 6.71, 10.66], [-8.3, 4.18, 10.56], [-10.37, 3.38, 11.78], [-10.37, 0.84, 11.78], [-10.37, 0.0, 14.18], [-10.37, 4.22, 14.18], [-12.45, 3.38, 15.38], [-12.45, 0.84, 15.38], [-8.3, 0.0, 17.77], [-8.3, 4.22, 17.77], [-10.37, 3.38, 18.97], [-10.37, 0.84, 18.97], [-10.37, 0.0, 21.37], [-10.37, 4.22, 21.37], [-12.45, 3.5, 22.75], [-12.44, 0.93, 22.49], [-8.43, 6.66, 25.01], [-8.51, 4.11, 24.98], [-10.29, 3.26, 26.8], [-10.41, 0.71, 26.34], [-6.22, 6.3, 7.6], [-6.22, 4.02, 6.85], [-8.3, 3.36, 8.09], [-8.3, 0.77, 8.24], [-4.15, 6.71, 10.66], [-4.15, 4.18, 10.56], [-6.22, 3.38, 11.78], [-6.22, 0.84, 11.78], [-6.22, 0.0, 14.18], [-6.22, 4.22, 14.18], [-8.3, 3.38, 15.38], [-8.3, 0.84, 15.38], [-4.15, 0.0, 17.77], [-4.15, 4.22, 17.77], [-6.22, 3.38, 18.97], [-6.22, 0.84, 18.97], [-6.22, 0.0, 21.37], [-6.22, 4.22, 21.37], [-8.35, 3.35, 22.53], [-8.3, 0.8, 22.59], [-4.15, 6.58, 24.73], [-4.14, 4.05, 24.97], [-6.39, 2.94, 25.21], [-6.19, 0.63, 25.96], [-2.07, 6.3, 7.6], [-2.07, 4.02, 6.85], [-4.15, 3.36, 8.09], [-4.15, 0.77, 8.24], [-16.6, 6.71, 10.66], [-16.6, 4.18, 10.56], [-2.07, 3.38, 11.78], [-2.07, 0.84, 11.78], [-2.07, 0.0, 14.18], [-2.07, 4.22, 14.18], [-4.15, 3.38, 15.38], [-4.15, 0.84, 15.38], [0.0, 0.0, 17.77], [0.0, 4.22, 17.77], [-2.07, 3.38, 18.97], [-2.07, 0.84, 18.97], [-2.07, 0.0, 21.37], [-2.07, 4.22, 21.37], [-4.15, 3.38, 22.48], [-4.15, 0.85, 22.44], [-16.48, 6.64, 24.98], [-16.38, 4.1, 24.97], [-1.9, 2.92, 25.22], [-2.11, 0.61, 25.96], [-14.52, 6.3, 7.6], [-14.52, 4.02, 6.85], [-16.6, 3.36, 8.09], [-16.6, 0.77, 8.24], [-12.45, 6.71, 10.66], [-12.45, 4.18, 10.56], [-14.52, 3.38, 11.78], [-14.52, 0.84, 11.78], [-14.52, 0.0, 14.18], [-14.52, 4.22, 14.18], [-16.6, 3.38, 15.38], [-16.6, 0.84, 15.38], [-12.45, 0.0, 17.77], [-12.45, 4.22, 17.77], [-14.52, 3.38, 18.97], [-14.52, 0.84, 18.97], [-14.52, 0.0, 21.37], [-14.52, 4.22, 21.37], [-16.55, 3.34, 22.52], [-0.0, 0.8, 22.57], [-12.43, 0.07, 24.8], [-12.43, 4.18, 25.2], [-14.59, 3.21, 26.77], [-14.48, 0.69, 26.24], [-12.53, 5.19, 50.78], [-9.41, 0.51, 49.07], [-6.96, 3.94, 49.11], [-6.47, 0.63, 49.14], [-10.13, 4.11, 49.2], [-12.77, 0.34, 49.49], [-12.41, 2.35, 48.07], [-12.43, 5.74, 47.54], [-9.56, 3.83, 46.01], [-6.96, 0.45, 45.96], [-6.4, 3.91, 45.96], [-10.15, 0.54, 46.02], [-12.43, 3.84, 46.08], [-12.41, 5.55, 44.39], [-12.41, 2.17, 44.39], [-9.5, 0.48, 42.71], [-7.02, 3.85, 42.7], [-6.37, 0.51, 42.7], [-10.15, 3.82, 42.7], [-12.41, 0.48, 42.7], [-12.41, 2.17, 41.02], [-12.41, 5.55, 41.02], [-9.5, 3.86, 39.34], [-7.02, 0.47, 39.34], [-6.37, 3.89, 39.34], [-10.15, 0.44, 39.34], [-12.41, 3.86, 39.34], [-12.41, 5.55, 37.66], [-12.41, 2.17, 37.66], [-9.5, 0.48, 35.98], [-7.02, 3.85, 35.97], [-6.37, 0.51, 35.97], [-10.15, 3.82, 35.97], [-12.41, 0.48, 35.97], [-12.41, 2.17, 34.29], [-12.41, 5.55, 34.29], [-9.46, 3.8, 32.69], [-6.94, 0.45, 32.71], [-6.4, 3.92, 32.71], [-10.17, 0.53, 32.59], [-12.61, 3.86, 32.54], [-12.48, 5.84, 31.14], [-12.43, 2.48, 30.51], [-9.36, 0.55, 29.38], [-6.81, 3.93, 29.53], [-6.45, 0.7, 29.67], [-10.07, 4.09, 29.21], [-12.83, 0.5, 29.36], [-12.48, 5.69, 27.76], [-4.23, 1.81, 50.78], [-1.11, 3.89, 49.07], [-15.26, 0.56, 49.11], [-14.77, 4.01, 49.14], [-1.83, 0.73, 49.2], [-4.47, 3.72, 49.49], [-4.12, 5.73, 48.07], [-4.13, 2.36, 47.54], [-1.26, 0.45, 46.01], [-15.25, 3.83, 45.96], [-14.7, 0.53, 45.96], [-1.85, 3.92, 46.02], [-4.13, 0.46, 46.08], [-4.11, 2.17, 44.39], [-4.11, 5.55, 44.39], [-1.2, 3.86, 42.71], [-15.32, 0.47, 42.7], [-14.67, 3.89, 42.7], [-1.85, 0.44, 42.7], [-4.11, 3.86, 42.7], [-4.11, 5.55, 41.02], [-4.11, 2.17, 41.02], [-1.2, 0.48, 39.34], [-15.32, 3.85, 39.34], [-14.67, 0.51, 39.34], [-1.85, 3.82, 39.34], [-4.11, 0.48, 39.34], [-4.11, 2.17, 37.66], [-4.11, 5.55, 37.66], [-1.2, 3.86, 35.98], [-15.32, 0.47, 35.97], [-14.67, 3.89, 35.97], [-1.85, 0.44, 35.97], [-4.11, 3.86, 35.97], [-4.11, 5.55, 34.29], [-4.11, 2.17, 34.29], [-1.18, 0.44, 32.71], [-15.26, 3.8, 32.75], [-14.68, 0.51, 32.73], [-1.84, 3.93, 32.7], [-4.27, 0.46, 32.64], [-4.1, 2.34, 31.16], [-4.12, 5.76, 30.67], [-1.32, 3.93, 29.59], [-15.33, 0.6, 29.34], [-14.81, 4.03, 29.18], [-1.8, 0.73, 29.7], [-4.25, 3.74, 29.24], [-4.14, 1.71, 27.9]], "largest_force_eV_per_A": 0.017}, "notes_on_the_results": {"warnings": ["In r²SCAN's narrower gaps the two crystals' bands overlap, so charge that passes between them may make the offsets too small."]}, "run_times": ["structure search with the learned potential PET-MAD and D3 (194 atoms): 260 s on 16 vCPUs (AMD EPYC).", "r²SCAN+rVV10 potentials and edges of a bulk crystal in our DFT code, 2 runs (4 to 7 atoms): 5 to 6 s each on 16 vCPUs (AMD EPYC, Intel Xeon).", "HSE06 band edges of a bulk crystal in our DFT code, 2 runs (4 to 7 atoms): 9 to 23 s each on 16 vCPUs (AMD EPYC, Intel Xeon).", "r²SCAN+rVV10 relaxation of a slab in our DFT code, 3 runs (96 to 194 atoms): 124 to 1,591 s each on 16 vCPUs (AMD EPYC).", "r²SCAN+rVV10 single point of a slab in our DFT code, 3 runs (96 to 194 atoms): 70 to 550 s each on 16 vCPUs (AMD EPYC, Intel Xeon)."]}